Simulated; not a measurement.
{"material": "F-43m TmNiSb(110) on Cmc2₁ K₂S₃(110)", "family": "junctions of semiconductors and insulators", "design": {"substrate": "K2S3", "film": "TmNiSb", "fit": 1}, "method": "One abrupt interface between two stoichiometric slabs in vacuum, at 0 K, with the film strained to the substrate. Indices are on the axes of each space group's standard setting. Each crystal was relaxed beforehand in r²SCAN+rVV10 in VASP. The learned potential PET-MAD ranked its faces and endings, and with D3 chose the arrangement, and but for magnetic metals and some other magnets set the film's thinning and inner displacements and each slab's far face, which DFT holds as they are. r²SCAN+rVV10 in our DFT code (PAW, 480 eV, dipole correction) relaxed up to 6 Å on each side of the interface, and the same atoms of each slab alone, for up to three pairs of endings. The values are those of the pair with the highest work of separation less the cost of its two cuts, which is the potential's less what the bare slabs gain in DFT. Band edges are those of the unstrained bulk crystals in HSE06, plus any spin–orbit shift from r²SCAN in VASP, lined up by the atoms' potentials in each slab's middle, and followed to the interface along any field there.", "check_against_measurements": {"summary": "The valence offsets were compared with published measurements on 103 pairs, whatever face was measured, and the conduction offsets on 40, many of them derived from measured gaps. They were 0.91 and 0.93 eV off (root mean square). Half of the valence offsets were within 0.38 eV, but 19 missed by over 1 eV, and the worst by 3.9 eV. Sorted afterwards, those with a face that is said to be made neutral by a partly filled plane, or with a warning of a field, did no better than predicting no change, and those with a gap of over 6 eV were about 1.2 eV off. The work and the dipole are unchecked. About a fifth of the library was added after this comparison: most of its magnets, ordered alloys and semimetals, every crystal of over 24 atoms, and those with Pr, Nd or a noble gas.", "properties": {"valence offset": {"bar": "missed, with a mean error in a change of 0.92 eV, against a bar of 0.35 and 1.76 for predicting no change", "least_change_taken_as_resolved": "0.95 eV"}, "conduction offset": {"bar": "missed, with a mean error in a change of 0.70 eV, against a bar of 0.35 and 1.42 for predicting no change", "least_change_taken_as_resolved": "0.95 eV"}}}, "known_limit": "Where our DFT code holds a lanthanide's 4f shell in the core, it uses pslibrary's PAW files with an added f projector. That projector was set by agreement with VASP, so a repeat in VASP isn't wholly independent.", "warnings": ["The 4f electrons of Tm are held in the core, as for a trivalent atom, by pslibrary's PAW files with an added f projector that was set by agreement with VASP.", "Nothing tests how far the two crystals would react in time, or whether this interface could be grown. Other faces, endings or oxygen contents can give very different values."], "caution": "Some of these results are doubtful; see the notes after them.", "substrate": {"formula": "K2S3", "space_group": "Cmc2_1", "lattice_lengths_A": [7.272, 9.871, 7.346], "face": "(110)", "cells_in_the_ending": 1, "outer_planes_before_relaxing": "KS, S at 1.3 Å, KS at 2.0 Å, KS at 3.0 Å", "on_the_relaxed_bare_face": "each element's outermost atom lies at a depth of 0.0 Å for S and 0.1 Å for K", "hse06_gap_eV": 2.37, "r2scan_rvv10_gap_without_spin_orbit_coupling_eV": 1.57, "spin_orbit_coupling_included": false, "bare_ionisation_energy_eV": 4.4, "bare_electron_affinity_eV": 2.03}, "film": {"formula": "TmNiSb", "space_group": "F-43m", "lattice_lengths_A": [6.233, 6.233, 6.233], "face": "(110)", "cells_in_the_ending": 1, "outer_planes_before_relaxing": "TmNiSb, TmNiSb at 2.2 Å", "on_the_relaxed_bare_face": "each element's outermost atom lies at a depth of 0.0 Å for Sb, 0.1 Å for Tm and 0.3 Å for Ni", "note": "The lattice lengths are the unstrained crystal's, and the bare levels the strained film's.", "hse06_gap_eV": 0.38, "r2scan_rvv10_gap_without_spin_orbit_coupling_eV": 0.36, "spin_orbit_coupling_included": true, "bare_ionisation_energy_eV": 3.92, "bare_electron_affinity_eV": 3.54}, "fit": "5 cells of TmNiSb(110) on 3 of K₂S₃(110), with [001] along [1-10], in 135.1 Å² and 270 atoms; the film is strained by +0.0% and −1.7% in the plane and +0.6% along its normal", "values": {"valence_offset_eV": 0.69, "conduction_offset_eV": -1.29, "work_of_separation_J_per_m2": 1.0, "shortest_distance_across_A": 2.25, "interface_dipole_eV": 0.21, "alignment": "straddling (type I), with the lower conduction edge in TmNiSb and the higher valence edge in TmNiSb"}, "standard_errors": {}, "definitions": {"valence_offset_eV": "The film's valence edge less the substrate's.", "conduction_offset_eV": "The film's conduction edge less the substrate's.", "work_of_separation_J_per_m2": "The energy to part the interface into two relaxed slabs, with the film still strained.", "shortest_distance_across_A": "The shortest distance between an atom of the substrate and one of the film.", "interface_dipole_eV": "How far joining raises the film's levels against the substrate's, from where a common vacuum level puts them."}, "search": ["the learned potential PET-MAD, with D3's dispersion, relaxed 32 placings, and has a work of separation of 1.05 J/m² for this one", "K₂S₃ ends, before relaxing and in one cell of its face, in KS, S at 1.3 Å, KS at 2.0 Å, KS at 3.0 Å", "TmNiSb ends, before relaxing and in one cell of its face, in TmNiSb, TmNiSb at 2.2 Å", "the potential has no spin, and was given Y in place of Tm"], "other_endings": [], "bonding": "shortest distance across 2.25 Å (Ni–S, the film's atom first); contacts within 1.17 times their covalent radii and 0.7 Å of both atoms' shortest: Ni–S 1.5 per nm² at 2.25–2.33 Å, Tm–S 3.7 per nm² at 2.61–2.69 Å, Sb–K 3.7 per nm² at 3.26–3.78 Å", "structure": {"cell_A": [[6.13, 0.0, 0.0], [0.0, 22.039, 0.0], [0.0, 0.0, 60.48]], "symbols": "K S S K S S K S S K K S S K S S K S S K K S S K S S K S S K K S S K S S K S S K K S S K S S K S S K K S S K S S K S S K K S S K S S K S S K K S S K S S K S S K K S S K S S K S S K K S S K S S K S S K K S S K S S K S S K K S S K S S K S S K Tm Ni Sb Tm Ni Sb Tm Ni Sb Tm Ni Sb Tm Ni Sb Tm Ni Sb Tm Ni Sb Tm Ni Sb Tm Ni Sb Tm Ni Sb Tm Ni Sb Tm Ni Sb Tm Ni Sb Tm Ni Sb Tm Ni Sb Tm Ni Sb Tm Ni Sb Tm Ni Sb Tm Ni Sb Tm Ni Sb Tm Ni Sb Tm Ni Sb Tm Ni Sb Tm Ni Sb Tm Ni Sb Tm Ni Sb Tm Ni Sb Tm Ni Sb Tm Ni Sb Tm Ni Sb Tm Ni Sb Tm Ni Sb Tm Ni Sb Tm Ni Sb Tm Ni Sb Tm Ni Sb Tm Ni Sb Tm Ni Sb Tm Ni Sb Tm Ni Sb Tm Ni Sb Tm Ni Sb Tm Ni Sb Tm Ni Sb Tm Ni Sb Tm Ni Sb Tm Ni Sb Tm Ni Sb Tm Ni Sb Tm Ni Sb", "substrate_atoms": 120, "positions_from_the_learned_potential_A": [[5.37, 0.17, 7.68], [2.32, 0.84, 7.58], [1.28, 2.2, 8.75], [2.0, 5.57, 9.43], [5.08, 4.87, 9.56], [0.63, 1.19, 10.47], [3.71, 2.01, 10.59], [4.52, 6.03, 11.21], [3.16, 4.86, 12.29], [0.1, 3.68, 12.52], [1.27, 0.01, 13.38], [4.37, 1.19, 13.6], [3.02, 2.36, 14.67], [3.82, 5.72, 15.26], [0.78, 4.86, 15.47], [2.39, 1.19, 16.27], [5.48, 2.04, 16.49], [0.16, 6.04, 17.08], [4.94, 4.86, 18.15], [1.91, 3.68, 18.37], [3.09, 0.01, 19.24], [0.05, 1.19, 19.45], [4.83, 2.36, 20.52], [5.64, 5.72, 21.12], [2.6, 4.86, 21.33], [4.21, 1.19, 22.13], [1.17, 2.04, 22.34], [1.98, 6.04, 22.93], [0.63, 4.86, 24.01], [3.72, 3.68, 24.22], [4.81, 21.97, 25.03], [1.87, 1.25, 25.18], [0.48, 2.43, 26.19], [1.22, 5.74, 27.0], [4.24, 4.92, 27.2], [5.86, 1.15, 27.67], [2.83, 1.92, 28.05], [3.71, 5.85, 28.97], [2.25, 4.62, 29.89], [5.5, 3.44, 29.61], [5.37, 7.52, 7.68], [2.32, 8.18, 7.58], [1.28, 9.54, 8.75], [2.0, 12.92, 9.43], [5.08, 12.21, 9.56], [0.63, 8.54, 10.47], [3.71, 9.36, 10.59], [4.52, 13.37, 11.21], [3.16, 12.2, 12.29], [0.1, 11.03, 12.52], [1.27, 7.36, 13.38], [4.37, 8.53, 13.6], [3.02, 9.71, 14.67], [3.82, 13.06, 15.26], [0.78, 12.21, 15.47], [2.39, 8.53, 16.27], [5.48, 9.39, 16.49], [0.16, 13.38, 17.08], [4.94, 12.21, 18.15], [1.91, 11.03, 18.37], [3.09, 7.36, 19.24], [0.05, 8.53, 19.45], [4.83, 9.71, 20.52], [5.64, 13.06, 21.12], [2.6, 12.21, 21.33], [4.21, 8.53, 22.13], [1.17, 9.39, 22.34], [1.98, 13.38, 22.93], [0.63, 12.21, 24.01], [3.72, 11.03, 24.22], [4.89, 7.37, 25.06], [1.85, 8.48, 25.3], [0.48, 9.65, 26.39], [1.36, 13.16, 27.4], [4.22, 11.93, 27.1], [6.03, 8.46, 28.0], [2.97, 9.17, 28.19], [4.47, 13.58, 28.36], [2.48, 10.71, 30.94], [5.54, 11.0, 29.85], [5.37, 14.86, 7.68], [2.32, 15.53, 7.58], [1.28, 16.89, 8.75], [2.0, 20.26, 9.43], [5.08, 19.56, 9.56], [0.63, 15.88, 10.47], [3.71, 16.71, 10.59], [4.52, 20.72, 11.21], [3.16, 19.55, 12.29], [0.1, 18.38, 12.52], [1.27, 14.7, 13.38], [4.37, 15.88, 13.6], [3.02, 17.06, 14.67], [3.82, 20.41, 15.26], [0.78, 19.55, 15.47], [2.39, 15.88, 16.27], [5.48, 16.74, 16.49], [0.16, 20.73, 17.08], [4.94, 19.55, 18.15], [1.91, 18.38, 18.37], [3.09, 14.7, 19.24], [0.05, 15.88, 19.45], [4.83, 17.06, 20.52], [5.64, 20.41, 21.12], [2.6, 19.55, 21.33], [4.21, 15.88, 22.13], [1.17, 16.74, 22.34], [1.98, 20.73, 22.93], [0.63, 19.55, 24.01], [3.72, 18.38, 24.22], [4.9, 14.55, 25.27], [1.84, 15.85, 25.55], [0.65, 17.11, 26.74], [1.28, 20.35, 26.97], [4.33, 19.55, 27.09], [0.62, 16.51, 28.73], [3.65, 16.63, 28.25], [3.87, 21.09, 28.37], [2.48, 19.51, 31.04], [5.67, 19.35, 29.99], [5.39, 1.91, 52.85], [0.91, 4.11, 52.65], [2.32, 1.91, 52.9], [2.37, 21.74, 50.56], [3.93, 1.91, 50.56], [5.43, 21.75, 50.58], [5.43, 1.91, 48.3], [0.84, 21.75, 48.3], [2.37, 1.91, 48.3], [2.37, 4.11, 46.09], [3.9, 1.91, 46.09], [5.44, 21.75, 46.09], [5.43, 1.91, 43.87], [0.84, 21.75, 43.87], [2.37, 1.91, 43.87], [2.37, 21.75, 41.66], [3.9, 1.91, 41.66], [5.44, 4.11, 41.66], [5.43, 1.91, 39.44], [0.84, 4.11, 39.44], [2.37, 1.91, 39.44], [2.36, 21.75, 37.17], [3.9, 1.91, 37.21], [5.44, 21.73, 37.2], [5.42, 1.89, 34.98], [0.87, 21.74, 34.92], [2.34, 1.91, 34.9], [2.26, 21.7, 32.53], [3.97, 1.92, 32.87], [5.34, 21.76, 32.68], [5.39, 6.32, 52.85], [0.91, 8.52, 52.65], [2.32, 6.31, 52.9], [2.37, 4.11, 50.56], [3.93, 6.32, 50.56], [5.43, 4.11, 50.58], [5.43, 6.32, 48.3], [0.84, 4.11, 48.3], [2.37, 6.32, 48.3], [2.37, 8.52, 46.09], [3.9, 6.32, 46.09], [5.44, 4.11, 46.09], [5.43, 6.32, 43.87], [0.84, 4.11, 43.87], [2.37, 6.32, 43.87], [2.37, 4.11, 41.66], [3.9, 6.32, 41.66], [5.44, 8.52, 41.66], [5.43, 6.32, 39.44], [0.84, 8.52, 39.44], [2.37, 6.32, 39.44], [2.37, 4.12, 37.18], [3.9, 6.33, 37.21], [5.45, 4.12, 37.2], [5.42, 6.34, 34.98], [0.86, 4.12, 34.96], [2.34, 6.32, 34.9], [2.35, 4.15, 32.56], [4.0, 6.32, 32.88], [5.4, 4.12, 32.79], [5.39, 10.73, 52.85], [0.91, 12.93, 52.65], [2.32, 10.72, 52.9], [2.37, 8.52, 50.56], [3.93, 10.72, 50.56], [5.43, 8.52, 50.58], [5.43, 10.73, 48.3], [0.84, 8.52, 48.3], [2.37, 10.73, 48.3], [2.37, 12.93, 46.09], [3.9, 10.73, 46.09], [5.44, 8.52, 46.09], [5.43, 10.73, 43.87], [0.84, 8.52, 43.87], [2.37, 10.73, 43.87], [2.37, 8.52, 41.66], [3.9, 10.73, 41.66], [5.44, 12.93, 41.66], [5.43, 10.73, 39.44], [0.84, 12.93, 39.44], [2.37, 10.73, 39.44], [2.36, 8.53, 37.17], [3.9, 10.73, 37.19], [5.44, 8.54, 37.2], [5.44, 10.72, 34.92], [0.87, 8.53, 34.91], [2.37, 10.73, 34.9], [2.23, 8.55, 32.51], [3.89, 10.73, 32.73], [5.33, 8.51, 32.67], [5.39, 15.13, 52.85], [0.91, 17.34, 52.65], [2.32, 15.13, 52.9], [2.37, 12.93, 50.56], [3.93, 15.13, 50.56], [5.43, 12.93, 50.58], [5.43, 15.13, 48.3], [0.84, 12.93, 48.3], [2.37, 15.13, 48.3], [2.37, 17.34, 46.09], [3.9, 15.13, 46.09], [5.44, 12.93, 46.09], [5.43, 15.13, 43.87], [0.84, 12.93, 43.87], [2.37, 15.13, 43.87], [2.37, 12.93, 41.66], [3.9, 15.13, 41.66], [5.44, 17.34, 41.66], [5.43, 15.13, 39.44], [0.84, 17.34, 39.44], [2.37, 15.13, 39.44], [2.36, 12.93, 37.17], [3.9, 15.13, 37.21], [5.44, 12.92, 37.2], [5.42, 15.12, 34.98], [0.87, 12.92, 34.91], [2.33, 15.12, 34.88], [2.26, 12.9, 32.46], [3.95, 15.12, 32.86], [5.34, 12.96, 32.72], [5.39, 19.54, 52.85], [0.91, 21.74, 52.65], [2.32, 19.54, 52.9], [2.37, 17.34, 50.56], [3.93, 19.54, 50.56], [5.43, 17.34, 50.58], [5.43, 19.54, 48.3], [0.84, 17.34, 48.3], [2.37, 19.54, 48.3], [2.37, 21.75, 46.09], [3.9, 19.54, 46.09], [5.44, 17.34, 46.09], [5.43, 19.54, 43.87], [0.84, 17.34, 43.87], [2.37, 19.54, 43.87], [2.37, 17.34, 41.66], [3.9, 19.54, 41.66], [5.44, 21.75, 41.66], [5.43, 19.54, 39.44], [0.84, 21.75, 39.44], [2.37, 19.54, 39.44], [2.36, 17.33, 37.17], [3.9, 19.54, 37.2], [5.44, 17.34, 37.2], [5.45, 19.54, 34.94], [0.86, 17.33, 34.92], [2.38, 19.53, 34.92], [2.21, 17.33, 32.48], [3.9, 19.52, 32.77], [5.3, 17.3, 32.74]], "relaxed_positions_A": [[5.37, 0.17, 7.68], [2.32, 0.84, 7.58], [1.28, 2.2, 8.75], [2.0, 5.57, 9.43], [5.08, 4.87, 9.56], [0.63, 1.19, 10.47], [3.71, 2.01, 10.59], [4.52, 6.03, 11.21], [3.16, 4.86, 12.29], [0.1, 3.68, 12.52], [1.27, 0.01, 13.38], [4.37, 1.19, 13.6], [3.02, 2.36, 14.67], [3.82, 5.72, 15.26], [0.78, 4.86, 15.47], [2.39, 1.19, 16.27], [5.48, 2.04, 16.49], [0.16, 6.04, 17.08], [4.94, 4.86, 18.15], [1.91, 3.68, 18.37], [3.09, 0.01, 19.24], [0.05, 1.19, 19.45], [4.83, 2.36, 20.52], [5.64, 5.72, 21.12], [2.6, 4.86, 21.33], [4.21, 1.19, 22.13], [1.17, 2.04, 22.34], [1.98, 6.04, 22.93], [0.63, 4.86, 24.01], [3.72, 3.68, 24.22], [4.82, 21.99, 25.01], [1.88, 1.24, 25.22], [0.47, 2.4, 26.22], [1.2, 5.74, 27.0], [4.19, 4.86, 27.23], [5.87, 1.1, 27.7], [2.83, 1.9, 28.1], [3.73, 5.86, 28.99], [2.24, 4.7, 29.99], [5.56, 3.45, 29.57], [5.37, 7.52, 7.68], [2.32, 8.18, 7.58], [1.28, 9.54, 8.75], [2.0, 12.92, 9.43], [5.08, 12.21, 9.56], [0.63, 8.54, 10.47], [3.71, 9.36, 10.59], [4.52, 13.37, 11.21], [3.16, 12.2, 12.29], [0.1, 11.03, 12.52], [1.27, 7.36, 13.38], [4.37, 8.53, 13.6], [3.02, 9.71, 14.67], [3.82, 13.06, 15.26], [0.78, 12.21, 15.47], [2.39, 8.53, 16.27], [5.48, 9.39, 16.49], [0.16, 13.38, 17.08], [4.94, 12.21, 18.15], [1.91, 11.03, 18.37], [3.09, 7.36, 19.24], [0.05, 8.53, 19.45], [4.83, 9.71, 20.52], [5.64, 13.06, 21.12], [2.6, 12.21, 21.33], [4.21, 8.53, 22.13], [1.17, 9.39, 22.34], [1.98, 13.38, 22.93], [0.63, 12.21, 24.01], [3.72, 11.03, 24.22], [4.87, 7.37, 25.05], [1.84, 8.48, 25.32], [0.45, 9.64, 26.41], [1.32, 13.16, 27.33], [4.22, 11.97, 27.11], [5.99, 8.42, 28.01], [2.94, 9.18, 28.2], [4.42, 13.58, 28.43], [2.44, 10.7, 31.0], [5.54, 11.0, 29.83], [5.37, 14.86, 7.68], [2.32, 15.53, 7.58], [1.28, 16.89, 8.75], [2.0, 20.26, 9.43], [5.08, 19.56, 9.56], [0.63, 15.88, 10.47], [3.71, 16.71, 10.59], [4.52, 20.72, 11.21], [3.16, 19.55, 12.29], [0.1, 18.38, 12.52], [1.27, 14.7, 13.38], [4.37, 15.88, 13.6], [3.02, 17.06, 14.67], [3.82, 20.41, 15.26], [0.78, 19.55, 15.47], [2.39, 15.88, 16.27], [5.48, 16.74, 16.49], [0.16, 20.73, 17.08], [4.94, 19.55, 18.15], [1.91, 18.38, 18.37], [3.09, 14.7, 19.24], [0.05, 15.88, 19.45], [4.83, 17.06, 20.52], [5.64, 20.41, 21.12], [2.6, 19.55, 21.33], [4.21, 15.88, 22.13], [1.17, 16.74, 22.34], [1.98, 20.73, 22.93], [0.63, 19.55, 24.01], [3.72, 18.38, 24.22], [4.9, 14.57, 25.25], [1.84, 15.86, 25.6], [0.68, 17.1, 26.84], [1.27, 20.37, 26.91], [4.33, 19.57, 27.09], [0.62, 16.41, 28.81], [3.64, 16.63, 28.24], [3.77, 21.02, 28.45], [2.47, 19.54, 31.09], [5.72, 19.33, 29.96], [5.41, 1.91, 52.73], [0.94, 4.11, 52.53], [2.34, 1.91, 52.78], [2.39, 21.75, 50.44], [3.95, 1.91, 50.44], [5.45, 21.75, 50.46], [5.46, 1.91, 48.18], [0.86, 21.75, 48.18], [2.39, 1.91, 48.18], [2.39, 4.12, 45.97], [3.93, 1.91, 45.97], [5.46, 21.75, 45.97], [5.46, 1.91, 43.75], [0.86, 21.75, 43.75], [2.39, 1.91, 43.75], [2.39, 21.75, 41.54], [3.93, 1.91, 41.54], [5.46, 4.11, 41.54], [5.46, 1.91, 39.32], [0.86, 4.12, 39.32], [2.39, 1.91, 39.32], [2.4, 21.75, 37.1], [3.92, 1.91, 37.13], [5.46, 21.74, 37.13], [5.45, 1.9, 34.93], [0.9, 21.74, 34.91], [2.36, 1.91, 34.86], [2.29, 21.67, 32.59], [3.99, 1.91, 32.87], [5.36, 21.75, 32.71], [5.41, 6.32, 52.73], [0.94, 8.52, 52.53], [2.34, 6.32, 52.78], [2.39, 4.11, 50.44], [3.95, 6.32, 50.44], [5.45, 4.11, 50.46], [5.46, 6.32, 48.18], [0.86, 4.12, 48.18], [2.39, 6.32, 48.18], [2.39, 8.52, 45.97], [3.93, 6.32, 45.97], [5.46, 4.11, 45.97], [5.46, 6.32, 43.75], [0.86, 4.12, 43.75], [2.39, 6.32, 43.75], [2.39, 4.12, 41.54], [3.93, 6.32, 41.54], [5.46, 8.52, 41.54], [5.46, 6.32, 39.32], [0.86, 8.52, 39.32], [2.39, 6.32, 39.32], [2.4, 4.12, 37.1], [3.92, 6.33, 37.13], [5.47, 4.12, 37.12], [5.45, 6.34, 34.92], [0.9, 4.12, 34.93], [2.37, 6.34, 34.87], [2.43, 4.16, 32.62], [4.01, 6.34, 32.87], [5.47, 4.12, 32.76], [5.41, 10.73, 52.73], [0.94, 12.93, 52.53], [2.34, 10.72, 52.78], [2.39, 8.52, 50.44], [3.95, 10.73, 50.44], [5.45, 8.52, 50.46], [5.46, 10.73, 48.18], [0.86, 8.52, 48.18], [2.39, 10.73, 48.18], [2.39, 12.93, 45.97], [3.93, 10.73, 45.97], [5.46, 8.52, 45.97], [5.46, 10.73, 43.75], [0.86, 8.52, 43.75], [2.39, 10.73, 43.75], [2.39, 8.52, 41.54], [3.93, 10.73, 41.54], [5.46, 12.93, 41.54], [5.46, 10.73, 39.32], [0.86, 12.93, 39.32], [2.39, 10.73, 39.32], [2.39, 8.52, 37.1], [3.92, 10.73, 37.12], [5.46, 8.53, 37.13], [5.47, 10.73, 34.9], [0.89, 8.54, 34.9], [2.4, 10.74, 34.9], [2.28, 8.6, 32.57], [3.93, 10.73, 32.79], [5.36, 8.54, 32.69], [5.41, 15.14, 52.73], [0.94, 17.34, 52.53], [2.34, 15.13, 52.78], [2.39, 12.93, 50.44], [3.95, 15.13, 50.44], [5.45, 12.93, 50.46], [5.46, 15.14, 48.18], [0.86, 12.93, 48.18], [2.39, 15.13, 48.18], [2.39, 17.34, 45.97], [3.93, 15.14, 45.97], [5.46, 12.93, 45.97], [5.46, 15.14, 43.75], [0.86, 12.93, 43.75], [2.39, 15.13, 43.75], [2.39, 12.93, 41.54], [3.93, 15.14, 41.54], [5.46, 17.34, 41.54], [5.46, 15.14, 39.32], [0.86, 17.34, 39.32], [2.39, 15.13, 39.32], [2.39, 12.94, 37.1], [3.92, 15.13, 37.13], [5.46, 12.92, 37.12], [5.44, 15.12, 34.92], [0.89, 12.92, 34.88], [2.35, 15.13, 34.84], [2.29, 12.85, 32.52], [3.97, 15.13, 32.85], [5.36, 12.95, 32.72], [5.41, 19.54, 52.73], [0.94, 21.74, 52.53], [2.34, 19.54, 52.78], [2.39, 17.34, 50.44], [3.95, 19.54, 50.44], [5.45, 17.34, 50.46], [5.46, 19.54, 48.18], [0.86, 17.34, 48.18], [2.39, 19.54, 48.18], [2.39, 21.75, 45.97], [3.93, 19.54, 45.97], [5.46, 17.34, 45.97], [5.46, 19.54, 43.75], [0.86, 17.34, 43.75], [2.39, 19.54, 43.75], [2.39, 17.34, 41.54], [3.93, 19.54, 41.54], [5.46, 21.75, 41.54], [5.46, 19.54, 39.32], [0.86, 21.75, 39.32], [2.39, 19.54, 39.32], [2.39, 17.32, 37.1], [3.91, 19.54, 37.12], [5.46, 17.34, 37.12], [5.48, 19.55, 34.91], [0.89, 17.34, 34.89], [2.4, 19.52, 34.91], [2.24, 17.37, 32.51], [3.92, 19.53, 32.82], [5.32, 17.32, 32.75]], "largest_force_eV_per_A": 0.036}, "notes_on_the_results": {"warnings": ["The joined cell has next to no gap in r²SCAN, so the offsets depend on how the states there are filled.", "The joined cell has rearranged, moving an atom of S in K₂S₃ by 1.9 Å, and another search could end elsewhere.", "The crystals have begun to react or mix, and the values include that. These atoms have lost at least half of their shortest bonds to their own crystal, and are bonded to the other: 2 S of K₂S₃ (from S to Ni)."]}, "run_times": ["structure search with the learned potential PET-MAD and D3 (270 atoms): 1,103 s on 16 vCPUs (AMD EPYC).", "r²SCAN+rVV10 potentials and edges of a bulk crystal in our DFT code, 2 runs (3 to 10 atoms): 6 to 7 s each on 16 vCPUs (AMD EPYC).", "HSE06 band edges of a bulk crystal in our DFT code (10 atoms): 12 s on 16 vCPUs (AMD EPYC).", "HSE06 band edges of a bulk crystal in our DFT code (3 atoms): 15 s on 16 vCPUs (AMD EPYC).", "r²SCAN+rVV10 relaxation of a slab in our DFT code (270 atoms): 1,692 s on 60 vCPUs (Intel Xeon).", "r²SCAN+rVV10 single point of a slab in our DFT code (270 atoms): 887 s on 60 vCPUs (Intel Xeon).", "r²SCAN+rVV10 relaxation of a slab in our DFT code, 2 runs (120 to 150 atoms): 263 to 976 s each on 16 vCPUs (Intel Xeon).", "r²SCAN+rVV10 single point of a slab in our DFT code, 2 runs (120 to 150 atoms): 127 to 399 s each on 16 vCPUs (Intel Xeon)."]}